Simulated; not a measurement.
{"material": "Fm-3m ThN(100) on C2/m Zn₂V₂O₇(110)", "family": "metals on semiconductors and insulators", "design": {"substrate": "Zn2V2O7", "film": "ThN", "fit": 1}, "method": "One abrupt interface between two stoichiometric slabs in vacuum, at 0 K, with the film strained to the substrate. Indices are on the axes of each space group's standard setting. Each crystal was relaxed beforehand in r²SCAN+rVV10 in VASP. The learned potential PET-MAD ranked its faces and endings, and with D3 chose the arrangement, and but for magnetic metals and some other magnets set the film's thinning and inner displacements and each slab's far face, which DFT holds as they are. r²SCAN+rVV10 in our DFT code (PAW, 480 eV, dipole correction) relaxed up to 6 Å on each side of the interface, and the same atoms of each slab alone, for up to three pairs of endings. The values are those of the pair with the highest work of separation less the cost of its two cuts, which is the potential's less what the bare slabs gain in DFT. Band edges are those of the unstrained bulk crystals in HSE06, plus any spin–orbit shift from r²SCAN in VASP, lined up by the atoms' potentials in each slab's middle, and followed to the interface along any field there.", "check_against_measurements": {"summary": "The barriers were compared with published measurements on 249 pairs, whatever face was measured and with a pair's two barriers related by its measured gap, and were 0.45 eV off for electrons and 0.53 for holes (root mean square), with the largest misses on wide gaps. Their differences between two substrates under one metal beat predicting none, though for electrons only narrowly without the gaps of over 5 eV, but those between two metals on one substrate didn't: they were 0.44 eV off against 0.38, though 70% of those measured at 0.2 eV or more had the right sign. The works were compared with those of 62 pairs, mostly from liquid drops on ceramics or glass and then raised by 28% (the median by which the solid metals' calculated surface energies exceed their liquids' measured surface tensions), and were 0.76 J/m² too high on average, most of all on nitrides, SiC and diamond, and their differences were worse than predicting none (1.04 against 0.54 J/m²). The dipole is unchecked. Where two metals' barriers were calculated to differ by 0.65 eV or more, the measured difference was typically a third of that, so a ranking of metals is the calculation's, and may not hold in real contacts. The 25 electron barriers that were calculated at 0.6 eV or less, with 1.5 eV or more for holes, were 0.5 eV too low on average. About a fifth of the library was added after this comparison: most of its magnets, ordered alloys and semimetals, every crystal of over 24 atoms, and those with Pr, Nd or a noble gas. Eleven electron barriers with those metals, seven of them Cr's, were then 0.77 eV off, or 0.43 without Cr on BN, which was 2.2 eV too low. Three more were stopped unfinished.", "properties": {"electron barrier": {"bar": "missed, with an error in a change of substrate of 0.63 eV, against a bar of 0.40 and 1.31 for predicting no change", "least_change_taken_as_resolved": "0.65 eV"}, "hole barrier": {"bar": "missed, with an error in a change of substrate of 0.80 eV, against a bar of 0.40 and 1.71 for predicting no change", "least_change_taken_as_resolved": "0.8 eV"}}, "failed": {"a barrier's change between two metals on one substrate": "an error of 0.44 eV, against a bar of 0.40 and 0.38 for predicting no change", "work of separation": "an error in a change of 1.04 J/m², against a bar of 0.45 and 0.54 for predicting no change"}}, "known_limit": "Against measurements of liquid metals on crystals with a gap, this method's works of separation did worse than predicting no change. They are those of ideal, clean faces, and can be many times the measured ones, above all on diamond, SiC and nitrides.", "warnings": ["Nothing tests how far the two crystals would react in time, or whether this interface could be grown. Other faces, endings or oxygen contents can give very different values."], "caution": "Some of these results are doubtful; see the notes after them.", "substrate": {"formula": "Zn2V2O7", "space_group": "C2/m", "lattice_lengths_A": [6.448, 8.465, 4.968], "face": "(110)", "cells_in_the_ending": 1, "outer_planes_before_relaxing": "O₂, Zn at 0.6 Å, V at 0.9 Å, O₂ at 2.0 Å", "on_the_relaxed_bare_face": "each element's outermost atom lies at a depth of 0.0 Å for O, 0.6 Å for Zn and 0.9 Å for V", "hse06_gap_eV": 3.45, "r2scan_rvv10_gap_without_spin_orbit_coupling_eV": 2.27, "spin_orbit_coupling_included": true, "bare_ionisation_energy_eV": 8.25, "bare_electron_affinity_eV": 4.8}, "film": {"formula": "ThN", "space_group": "Fm-3m", "lattice_lengths_A": [5.16, 5.16, 5.16], "face": "(100)", "cells_in_the_ending": 1, "outer_planes_before_relaxing": "ThN, ThN at 2.6 Å", "on_the_relaxed_bare_face": "each element's outermost atom lies at a depth of 0.0 Å for N and 0.0 Å for Th", "note": "The lattice lengths are the unstrained crystal's, and the bare levels the strained film's.", "bare_work_function_eV": 2.47}, "fit": "6 cells of ThN(100) on 3 of Zn₂V₂O₇(110), with [03-1] along [1-1-2], in 78.4 Å² and 192 atoms; the film is strained by +2.8% and −4.5% in the plane and +1.0% along its normal", "values": {"electron_barrier_eV": 0.35, "hole_barrier_eV": 3.11, "work_of_separation_J_per_m2": 2.48, "shortest_distance_across_A": 2.31, "interface_dipole_eV": -2.68}, "standard_errors": {"electron_barrier_eV": 0.2, "hole_barrier_eV": 0.2, "interface_dipole_eV": 0.2}, "definitions": {"electron_barrier_eV": "The substrate's conduction edge less the Fermi level.", "hole_barrier_eV": "The Fermi level less the substrate's valence edge.", "work_of_separation_J_per_m2": "The energy to part the interface into two relaxed slabs, with the film still strained.", "shortest_distance_across_A": "The shortest distance between an atom of the substrate and one of the film.", "interface_dipole_eV": "How far joining raises the film's levels against the substrate's, from where a common vacuum level puts them.", "standard_errors": "Rough allowances for tied endings, a field in a slab, charge in r²SCAN's bands or a semimetal's gap on the k-mesh. They aren't statistical, and leave out the method's own error."}, "search": ["the learned potential PET-MAD, with D3's dispersion, relaxed 32 placings, and has a work of separation of 2.59 J/m² for this one", "Zn₂V₂O₇ ends, before relaxing and in one cell of its face, in O₂, Zn at 0.6 Å, V at 0.9 Å, O₂ at 2.0 Å", "ThN ends, before relaxing and in one cell of its face, in ThN, ThN at 2.6 Å"], "other_endings": [], "bonding": "shortest distance across 2.31 Å (Th–O, the film's atom first); contacts within 1.17 times their covalent radii and 0.7 Å of both atoms' shortest: Th–O 12.7 per nm² at 2.31–2.70 Å", "structure": {"cell_A": [[-5.748, 5.263, 0.0], [-9.155, -5.263, 0.0], [0.0, 0.0, 44.8]], "symbols": "O O Zn V O O O V Zn O O O O Zn V O O O V Zn O O O O Zn V O O O V Zn O O O O Zn V O O O V Zn O O O O Zn V O O O V Zn O O O O Zn V O O O V Zn O O O O Zn V O O O V Zn O O O O Zn V O O O V Zn O O O O Zn V O O O V Zn O O O O Zn V O O O V Zn O O O O Zn V O O O V Zn O O O O Zn V O O O V Zn O O Th N Th N Th N Th N Th N Th N Th N Th N Th N Th N Th N Th N Th N Th N Th N Th N Th N Th N Th N Th N Th N Th N Th N Th N Th N Th N Th N Th N Th N Th N", "substrate_atoms": 132, "positions_from_the_learned_potential_A": [[-10.33, 2.39, 6.53], [-7.23, 0.08, 6.66], [-3.19, -1.6, 7.17], [-6.47, 1.42, 7.38], [-7.62, 2.46, 8.14], [-5.52, 0.75, 8.7], [-3.81, -1.31, 9.02], [-4.74, -0.21, 9.91], [-8.11, 2.77, 10.17], [-8.78, 0.96, 10.71], [-6.87, 4.31, 10.74], [-3.61, -1.5, 11.57], [-6.62, 1.87, 11.71], [-7.31, 0.04, 12.12], [-5.7, 3.07, 12.48], [-6.62, 4.16, 13.41], [-9.79, 2.17, 13.69], [-8.0, 0.19, 13.98], [-8.92, 1.28, 14.91], [-7.31, 4.31, 15.27], [-8.0, 2.48, 15.67], [-5.27, 0.59, 15.83], [-7.78, 0.04, 16.58], [-5.84, 3.41, 16.74], [-6.53, 1.59, 17.15], [-4.14, -0.65, 17.51], [-5.06, 0.44, 18.44], [-3.26, -1.54, 18.72], [-7.22, 1.73, 19.01], [-8.13, 2.82, 19.94], [-5.75, 0.59, 20.3], [-7.16, 3.98, 20.75], [-9.45, 2.13, 20.82], [-6.89, 1.43, 21.75], [-4.25, -0.3, 22.19], [-5.79, 3.17, 22.11], [-8.23, 0.78, 22.62], [-9.19, 2.0, 23.34], [-2.96, 0.43, 24.46], [-6.81, 3.56, 23.89], [-1.8, -0.82, 25.1], [-9.92, 2.17, 25.07], [-6.35, -0.95, 26.34], [-8.78, 3.38, 26.12], [-5.36, 2.39, 6.53], [-2.26, 0.08, 6.66], [-13.12, -1.6, 7.17], [-10.65, -3.84, 7.38], [-11.81, -2.81, 8.14], [-9.71, -4.51, 8.7], [-4.59, 3.95, 9.02], [-14.67, -0.21, 9.91], [-3.14, 2.77, 10.17], [-3.81, 0.96, 10.71], [-11.06, -0.95, 10.74], [-4.39, 3.76, 11.57], [-10.81, -3.4, 11.71], [-2.34, 0.04, 12.12], [-9.89, -2.19, 12.48], [-10.81, -1.1, 13.41], [-4.83, 2.17, 13.69], [-3.03, 0.19, 13.98], [-3.95, 1.28, 14.91], [-11.5, -0.96, 15.27], [-3.03, 2.48, 15.67], [-9.46, -4.67, 15.83], [-2.82, 0.04, 16.58], [-10.03, -1.85, 16.74], [-10.72, -3.68, 17.15], [-14.08, -0.65, 17.51], [-9.25, -4.82, 18.44], [-13.2, -1.54, 18.72], [-2.25, 1.73, 19.01], [-3.17, 2.82, 19.94], [-0.78, 0.59, 20.3], [-11.36, -1.28, 20.76], [-4.41, 2.06, 20.88], [-1.97, 1.42, 21.99], [-14.2, -0.25, 21.92], [-10.01, -2.09, 22.02], [-3.46, 1.02, 22.85], [-4.5, 2.29, 23.46], [-12.67, 0.24, 24.03], [-10.75, -1.85, 23.92], [-11.53, -0.68, 24.9], [-5.43, 2.48, 25.18], [-0.64, 0.45, 25.77], [-12.28, -1.36, 26.32], [-9.55, -2.87, 6.53], [-12.2, 0.08, 6.66], [-8.16, -1.6, 7.17], [-11.43, 1.42, 7.38], [-6.84, -2.81, 8.14], [-10.49, 0.75, 8.7], [-8.77, -1.31, 9.02], [-9.7, -0.21, 9.91], [-7.33, -2.49, 10.17], [-8.0, -4.3, 10.71], [-6.09, -0.95, 10.74], [-8.58, -1.5, 11.57], [-11.59, 1.87, 11.71], [-12.28, 0.04, 12.12], [-4.92, -2.19, 12.48], [-5.84, -1.1, 13.41], [-9.01, -3.09, 13.69], [-12.96, 0.19, 13.98], [-8.13, -3.99, 14.91], [-6.53, -0.96, 15.27], [-7.22, -2.78, 15.67], [-10.24, 0.59, 15.83], [-12.75, 0.04, 16.58], [-5.06, -1.85, 16.74], [-11.5, 1.59, 17.15], [-9.11, -0.65, 17.51], [-10.03, 0.44, 18.44], [-8.23, -1.54, 18.72], [-6.44, -3.53, 19.01], [-7.35, -2.44, 19.94], [-10.72, 0.59, 20.3], [-6.34, -1.31, 20.74], [-8.64, -3.18, 20.92], [-11.86, 1.44, 21.72], [-9.13, -0.34, 21.75], [-4.9, -2.16, 22.17], [-7.58, -4.23, 22.53], [-8.25, -2.83, 23.5], [-7.63, -0.12, 24.03], [-5.71, -2.25, 24.17], [-7.2, -1.66, 24.79], [-9.71, -3.24, 24.72], [-10.45, 0.46, 25.8], [-8.54, -2.23, 26.04], [-7.01, 2.98, 38.27], [-9.3, 1.67, 38.18], [-9.3, 1.67, 35.72], [-7.01, 2.98, 35.87], [-7.02, 2.98, 33.2], [-9.31, 1.67, 33.2], [-9.29, 1.66, 30.61], [-7.07, 2.98, 30.54], [-7.08, 2.96, 27.9], [-9.35, 1.57, 28.3], [-4.71, -1.4, 38.27], [-6.99, -2.71, 38.18], [-6.99, -2.72, 35.72], [-4.71, -1.4, 35.87], [-4.71, -1.4, 33.2], [-7.0, -2.72, 33.2], [-6.97, -2.72, 30.65], [-4.71, -1.38, 30.47], [-4.66, -1.26, 27.83], [-7.05, -2.92, 28.36], [-8.15, -0.53, 38.27], [-10.43, -1.84, 38.18], [-10.44, -1.84, 35.72], [-8.15, -0.52, 35.87], [-8.15, -0.53, 33.2], [-10.44, -1.84, 33.2], [-10.41, -1.85, 30.66], [-8.12, -0.54, 30.52], [-8.18, -0.71, 27.76], [-10.33, -1.85, 28.35], [-11.59, 0.35, 38.27], [-4.72, 4.3, 38.18], [-4.72, 4.3, 35.72], [-11.59, 0.35, 35.87], [-11.59, 0.35, 33.2], [-4.73, 4.3, 33.2], [-4.77, 4.3, 30.67], [-11.58, 0.33, 30.53], [-11.49, 0.38, 27.96], [-5.02, 4.23, 28.36], [-9.28, -4.03, 38.27], [-2.42, -0.08, 38.18], [-2.42, -0.09, 35.72], [-9.29, -4.03, 35.87], [-9.29, -4.03, 33.2], [-2.42, -0.09, 33.2], [-2.45, -0.07, 30.63], [-9.29, -4.04, 30.56], [-9.26, -4.07, 27.88], [-2.51, 0.02, 28.27], [-3.57, 2.11, 38.27], [-5.86, 0.79, 38.18], [-5.86, 0.79, 35.72], [-3.57, 2.11, 35.87], [-3.58, 2.11, 33.2], [-5.87, 0.79, 33.2], [-5.88, 0.78, 30.63], [-3.55, 2.16, 30.49], [-3.62, 2.21, 27.92], [-5.67, 0.99, 28.31]], "relaxed_positions_A": [[-10.33, 2.39, 6.53], [-7.23, 0.08, 6.66], [-3.19, -1.6, 7.17], [-6.47, 1.42, 7.38], [-7.62, 2.46, 8.14], [-5.52, 0.75, 8.7], [-3.81, -1.31, 9.02], [-4.74, -0.21, 9.91], [-8.11, 2.77, 10.17], [-8.78, 0.96, 10.71], [-6.87, 4.31, 10.74], [-3.61, -1.5, 11.57], [-6.62, 1.87, 11.71], [-7.31, 0.04, 12.12], [-5.7, 3.07, 12.48], [-6.62, 4.16, 13.41], [-9.79, 2.17, 13.69], [-8.0, 0.19, 13.98], [-8.92, 1.28, 14.91], [-7.31, 4.31, 15.27], [-8.0, 2.48, 15.67], [-5.27, 0.59, 15.83], [-7.78, 0.04, 16.58], [-5.84, 3.41, 16.74], [-6.53, 1.59, 17.15], [-4.14, -0.65, 17.51], [-5.06, 0.44, 18.44], [-3.26, -1.54, 18.72], [-7.22, 1.73, 19.01], [-8.13, 2.82, 19.94], [-5.75, 0.59, 20.3], [-7.19, 4.0, 20.75], [-9.46, 2.16, 20.8], [-6.93, 1.46, 21.71], [-4.35, -0.27, 22.04], [-5.82, 3.21, 22.13], [-8.25, 0.81, 22.62], [-9.2, 2.06, 23.34], [-2.99, 0.4, 24.27], [-6.78, 3.59, 23.94], [-1.95, -0.79, 25.01], [-9.93, 2.14, 25.08], [-6.44, -0.86, 26.34], [-8.8, 3.41, 26.08], [-5.36, 2.39, 6.53], [-2.26, 0.08, 6.66], [-13.12, -1.6, 7.17], [-10.65, -3.84, 7.38], [-11.81, -2.81, 8.14], [-9.71, -4.51, 8.7], [-4.59, 3.95, 9.02], [-14.67, -0.21, 9.91], [-3.14, 2.77, 10.17], [-3.81, 0.96, 10.71], [-11.06, -0.95, 10.74], [-4.39, 3.76, 11.57], [-10.81, -3.4, 11.71], [-2.34, 0.04, 12.12], [-9.89, -2.19, 12.48], [-10.81, -1.1, 13.41], [-4.83, 2.17, 13.69], [-3.03, 0.19, 13.98], [-3.95, 1.28, 14.91], [-11.5, -0.96, 15.27], [-3.03, 2.48, 15.67], [-9.46, -4.67, 15.83], [-2.82, 0.04, 16.58], [-10.03, -1.85, 16.74], [-10.72, -3.68, 17.15], [-14.08, -0.65, 17.51], [-9.25, -4.82, 18.44], [-13.2, -1.54, 18.72], [-2.25, 1.73, 19.01], [-3.17, 2.82, 19.94], [-0.78, 0.59, 20.3], [-11.4, -1.25, 20.73], [-4.45, 2.1, 20.87], [-2.03, 1.49, 21.84], [-14.29, -0.21, 21.86], [-10.02, -2.04, 22.0], [-3.52, 1.07, 22.68], [-4.53, 2.31, 23.43], [-12.67, 0.16, 23.95], [-10.71, -1.85, 23.9], [-11.55, -0.71, 24.87], [-5.41, 2.46, 25.17], [-0.82, 0.47, 25.79], [-12.32, -1.44, 26.23], [-9.55, -2.87, 6.53], [-12.2, 0.08, 6.66], [-8.16, -1.6, 7.17], [-11.43, 1.42, 7.38], [-6.84, -2.81, 8.14], [-10.49, 0.75, 8.7], [-8.77, -1.31, 9.02], [-9.7, -0.21, 9.91], [-7.33, -2.49, 10.17], [-8.0, -4.3, 10.71], [-6.09, -0.95, 10.74], [-8.58, -1.5, 11.57], [-11.59, 1.87, 11.71], [-12.28, 0.04, 12.12], [-4.92, -2.19, 12.48], [-5.84, -1.1, 13.41], [-9.01, -3.09, 13.69], [-12.96, 0.19, 13.98], [-8.13, -3.99, 14.91], [-6.53, -0.96, 15.27], [-7.22, -2.78, 15.67], [-10.24, 0.59, 15.83], [-12.75, 0.04, 16.58], [-5.06, -1.85, 16.74], [-11.5, 1.59, 17.15], [-9.11, -0.65, 17.51], [-10.03, 0.44, 18.44], [-8.23, -1.54, 18.72], [-6.44, -3.53, 19.01], [-7.35, -2.44, 19.94], [-10.72, 0.59, 20.3], [-6.38, -1.28, 20.71], [-8.66, -3.13, 20.93], [-11.88, 1.52, 21.67], [-9.19, -0.29, 21.73], [-4.91, -2.14, 22.18], [-7.59, -4.21, 22.48], [-8.22, -2.86, 23.51], [-7.66, -0.14, 23.96], [-5.73, -2.24, 24.21], [-7.22, -1.67, 24.8], [-9.69, -3.25, 24.73], [-10.52, 0.44, 25.8], [-8.55, -2.25, 26.05], [-7.05, 2.97, 38.38], [-9.34, 1.66, 38.29], [-9.34, 1.65, 35.83], [-7.06, 2.97, 35.98], [-7.06, 2.97, 33.3], [-9.35, 1.65, 33.3], [-9.34, 1.65, 30.68], [-7.09, 2.98, 30.52], [-7.11, 2.94, 27.94], [-9.36, 1.59, 28.32], [-4.75, -1.42, 38.38], [-7.03, -2.73, 38.29], [-7.03, -2.73, 35.83], [-4.75, -1.41, 35.98], [-4.75, -1.42, 33.3], [-7.04, -2.73, 33.3], [-7.03, -2.73, 30.71], [-4.74, -1.41, 30.47], [-4.75, -1.33, 27.88], [-6.99, -2.89, 28.39], [-8.19, -0.54, 38.38], [-10.48, -1.85, 38.29], [-10.48, -1.85, 35.83], [-8.19, -0.54, 35.98], [-8.19, -0.54, 33.3], [-10.48, -1.85, 33.3], [-10.47, -1.87, 30.72], [-8.19, -0.55, 30.52], [-8.2, -0.69, 27.84], [-10.38, -1.88, 28.39], [-11.63, 0.34, 38.38], [-4.76, 4.29, 38.29], [-4.76, 4.29, 35.83], [-11.63, 0.34, 35.98], [-11.64, 0.34, 33.3], [-4.77, 4.29, 33.3], [-4.78, 4.29, 30.72], [-11.62, 0.33, 30.52], [-11.57, 0.31, 27.99], [-4.96, 4.28, 28.4], [-9.32, -4.05, 38.38], [-2.46, -0.09, 38.29], [-2.46, -0.1, 35.83], [-9.33, -4.05, 35.98], [-9.33, -4.05, 33.3], [-2.47, -0.1, 33.3], [-2.48, -0.09, 30.69], [-9.34, -4.05, 30.56], [-9.32, -4.06, 27.9], [-2.54, 0.0, 28.33], [-3.61, 2.09, 38.38], [-5.9, 0.78, 38.29], [-5.9, 0.78, 35.83], [-3.61, 2.09, 35.98], [-3.62, 2.09, 33.3], [-5.91, 0.78, 33.3], [-5.92, 0.77, 30.71], [-3.62, 2.11, 30.52], [-3.68, 2.18, 27.94], [-5.77, 0.93, 28.42]], "largest_force_eV_per_A": 0.078}, "notes_on_the_results": {"warnings": ["The Fermi level has reached r²SCAN's own conduction band, whose carriers hold it back, so the barriers are less sure. The edges are read just behind the relaxed atoms.", "The joined cell has rearranged, moving an atom of O in Zn₂V₂O₇ by 1.5 Å, and another search could end elsewhere.", "The crystals have begun to react or mix, and the values include that. These atoms have lost at least half of their shortest bonds to their own crystal, and are bonded to the other: 1 Zn of Zn₂V₂O₇ (from O to Th)."]}, "run_times": ["structure search with the learned potential PET-MAD and D3 (192 atoms): 406 s on 16 vCPUs (AMD EPYC).", "r²SCAN+rVV10 potentials and edges of a bulk crystal in our DFT code (11 atoms): 6 s on 16 vCPUs (AMD EPYC).", "HSE06 band edges of a bulk crystal in our DFT code (11 atoms): 8 s on 16 vCPUs (AMD EPYC).", "r²SCAN+rVV10 relaxation of a slab in our DFT code, 4 runs (60 to 192 atoms): 1,413 to 4,868 s each on 16 vCPUs (AMD EPYC, Intel Xeon).", "r²SCAN+rVV10 single point of a slab in our DFT code (192 atoms): 1,330 s on 60 vCPUs (Intel Xeon).", "r²SCAN+rVV10 relaxation of a slab in our DFT code (132 atoms): 128 s on 16 vCPUs (Intel Xeon).", "r²SCAN+rVV10 single point of a slab in our DFT code (132 atoms): 168 s on 16 vCPUs (Intel Xeon).", "r²SCAN+rVV10 single point of a slab in our DFT code (60 atoms): 224 s on 16 vCPUs (Intel Xeon)."]}